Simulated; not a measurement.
{"title": "Zn (adatom) + Al (top layer) → Zn (top layer) + Al (adatom), on AlAs(110)", "sort": "incorporation of an adatom", "process": "epitaxy on AlAs from the vapour, or its doping, pretreatment or contamination", "equation": "Zn (adatom) + Al (top layer) → Zn (top layer) + Al (adatom)", "surface": "AlAs(110): unreconstructed, and the face of cleavage rather than the usual one of growth. It is clean.", "series": [{"series": "incorporation of an adatom, as the dopant changes (its sublattice: cation sites; crystal: AlAs; face: (110); cover: none)", "what_changes": "the dopant", "here": "Zn"}, {"series": "incorporation of an adatom, as the crystal changes (dopant: Zn; its sublattice: cation sites; face: (110); cover: none)", "what_changes": "the crystal", "here": "AlAs"}], "method": {"slab": "The slab has 5 atomic layers, and was built at the bulk's r²SCAN+rVV10 lattice constants. Its lowest layer is held, as is the underside's ending of H. The top's reconstruction and cover were chosen, and weren't tested against others. For this record DFT relaxed all but the 24 held atoms of the slab's 73 (Al₃₀ZnAs₃₀H₁₂), in a periodic cell of 12.02 by 11.33 Å at 90° (1.36 nm²) that is 25 Å high. Any DFT that went into making the slab beforehand, as for its lattice constants, was done in our DFT code, another plane-wave PAW code.", "dft": "Plane-wave PAW DFT in VASP 6.6.1, with a cutoff of 500 eV, a 2×2 mesh of k-points shifted from Γ by 0.5 and 0.5 of a step, Gaussian smearing of 0.02 eV and a dipole correction. The PAW datasets are VASP's Al, As_d, H_GW and Zn_GW, whose projectors are applied in real space on slabs. Structures were converged on r²SCAN+rVV10's own forces, to 0.03 eV/Å unless a doubt says otherwise, by our optimiser, in which a learned potential only chooses the next point. Each energy is then a single point from a fresh start, with its total moment held at a whole number. Where a closed shell on a slab had orbitals that polarise easily, or a narrow gap, a start with opposed moments was tried too, and a triplet if that won, if the gap was narrow or, in r²SCAN+rVV10, if one atom had filled and empty levels close together. A molecule with a small gap was tried at other total moments. Other methods began from r²SCAN+rVV10's moments, and on a slab kept an open shell's total. The lowest state is given, and that search can miss a lower one. The values in HSE06-D3(BJ), rev-vdW-DF2 and RPBE are such single points on r²SCAN+rVV10's structures, and not those methods' own minima or saddles. RPBE has no dispersion term, so can put a state that dispersion binds, as it does a large adsorbed molecule, far too high. Short launches in RPBE start each run, seed its spins, and print the charges of r²SCAN+rVV10's orbitals, which they then hold still. Their energies and forces, of which VASP can warn, aren't used.", "search": "Where a state's sites or forms were searched, that was done with the potential PET-MAD (PET-MAD-S 1.6, learned from r²SCAN without spin), with D3(BJ) added. DFT relaxed the lowest few, and its lowest is given, passing over any that were seen to have split or swapped atoms. A lower form may exist."}, "known_errors": ["This sort of energy hasn't been checked against measurements. These checks, and any counts of repeated searches, are from calculations in our DFT code, another code. On our DFT code's structures for 81 cases, VASP's barriers and energies differed from that code's by a mean 0.016 eV in r²SCAN+rVV10 (1.4% of their mean size), by 0.009 eV or less in HSE06-D3(BJ) and RPBE (under 1%), and by 0.031 eV in rev-vdW-DF2 (3%). In the 38 quickest of 64 cases that were repeated whole, r²SCAN+rVV10's values differed by a median 0.013 eV (1%). But three of those searches ended with another path or site, and had values up to fourfold, or 1.5 eV, apart.", "In our DFT code, a finer k-mesh moved barriers and reaction energies by under 0.01 eV on average (under 1%), and by 0.17 eV at most.", "Energies are electronic ones, extrapolated to no smearing, with no zero-point, thermal or entropy terms and no spin–orbit coupling. They hold for this slab and coverage, and the slab's size wasn't varied for this case."], "values": [{"quantity": "incorporation energy", "definition": "The change in energy as an adatom of Zn and one Al atom of the top layer swap roles, which is negative where that is favoured. Each adatom is in the lowest place that was found near the site, other than those in which it enters the lattice, which can be lower. No path between the two was calculated.", "eV": {"r²SCAN+rVV10": 0.14, "HSE06-D3(BJ)": 0.11, "rev-vdW-DF2": 0.22, "RPBE": 0.22}, "agreement": "The slab's 3 methods with dispersion agree on the sign, and span 0.11 eV, or 79% of r²SCAN+rVV10's value. RPBE, without dispersion, has the same sign as r²SCAN+rVV10."}], "notes": ["HSE06-D3(BJ)'s exact exchange is on VASP's coarser grid (PRECFOCK = Fast). "], "states": {"about": "All of these are r²SCAN+rVV10's, unless a key names another method. An atom's number is its place in the cell, and a bonded neighbour is any atom within about 1.3 times the sum of the covalent radii, which at a saddle can be a mere contact. A slab's gap and edges are those of the whole thin slab at its k-points, surface states and underside included, so they aren't the material's own. Those points omit Γ, so they can overstate even the slab's gap, and serve only to compare states. The dipole is the whole cell's, and is positive where its positive end is on top. Bader's charges are from VASP's smooth valence density, in basins that critic2 found, and in tests lay up to 0.23 e from those of our DFT code (about 6% of Si's, and 10% of H's). ", "each": [{"state": "Zn as an adatom", "formula": "Al₃₀ZnAs₃₀H₁₂", "forms_relaxed_by_dft": 3, "bonded_neighbours_Å": {"Zn73": "Al7 2.50, As12 2.63", "Al8": "As4 2.39, As5 2.41, As20 2.42"}, "bader_charges_e": {"Zn73": -0.05, "Al8": 1.87}, "gap_eV": {"r²SCAN+rVV10": 1.62, "HSE06-D3(BJ)": 1.91}, "band_edges_from_the_vacuum_eV": {"r²SCAN+rVV10": {"highest_filled": -5.41, "lowest_empty": -3.79}, "HSE06-D3(BJ)": {"highest_filled": -5.52, "lowest_empty": -3.6}}, "dipole_e_Å": 0.17, "positions_Å": "As4 1.97 4.07 15.55; As5 6.00 4.01 15.51; Al7 -0.04 5.48 15.22; Al8 3.98 5.18 14.88; As12 -1.93 9.72 15.41; As20 4.00 7.02 13.30; Zn73 -0.61 7.64 16.34"}, {"state": "Zn in the top layer, and the Al atom that it displaced as an adatom nearby", "formula": "Al₃₀ZnAs₃₀H₁₂", "forms_relaxed_by_dft": 5, "bonded_neighbours_Å": {"Al73": "As5 2.56, As6 2.66, As15 2.93, Al3 2.61", "Zn8": "As4 2.39, As20 2.40, As5 2.61"}, "bader_charges_e": {"Al73": 0.75, "Zn8": 0.56}, "gap_eV": {"r²SCAN+rVV10": 1.72, "HSE06-D3(BJ)": 2.05}, "band_edges_from_the_vacuum_eV": {"r²SCAN+rVV10": {"highest_filled": -5.42, "lowest_empty": -3.7}, "HSE06-D3(BJ)": {"highest_filled": -5.58, "lowest_empty": -3.53}}, "dipole_e_Å": 0.17, "positions_Å": "Al3 8.03 -0.20 15.21; As4 1.97 3.82 15.62; As5 6.11 4.00 15.42; As6 9.92 4.01 15.37; Zn8 3.83 5.15 14.91; As15 8.01 1.30 13.19; As20 4.05 6.98 13.37; Al73 7.96 2.31 15.94"}]}, "run_times": ["relaxations with the learned potential PET-MAD and D3(BJ), 2 runs (73 atoms): 70 to 92 s each on 8 vCPUs (AMD EPYC).", "r²SCAN+rVV10 relaxation in VASP, with the learned potential PET-MAD choosing the steps, 8 runs (73 atoms): 480 to 3,520 s each on 32 vCPUs (AMD EPYC, Intel Xeon).", "r²SCAN+rVV10 single point in VASP, after a rough start in RPBE, 8 runs (73 atoms): 977 to 2,410 s each on 32 vCPUs (AMD EPYC, Intel Xeon).", "rev-vdW-DF2 single point in VASP, after a rough start in RPBE, 2 runs (73 atoms): 945 to 1,138 s each on 32 vCPUs (AMD EPYC).", "RPBE single point in VASP, after a rough start in RPBE, 2 runs (73 atoms): 703 to 826 s each on 32 vCPUs (AMD EPYC).", "HSE06-D3(BJ) single point in VASP, after a rough start in RPBE, 2 runs (73 atoms): 2,060 to 10,872 s each on 32 vCPUs (AMD EPYC)."]}